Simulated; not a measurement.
{"formula": "La(BF4)3", "space_group": "P6_3/m", "property": "phonon spectrum", "method": {"name": "harmonic phonons by finite displacements in r²SCAN", "program": "The DFT code for the forces and phonopy 4.13 for the interpolation, with our own scripts for the force constants and sums", "known_error": "In our tests of r²SCAN on insulators without moments, the highest optical frequency at Γ, without any longitudinal shift, was typically 1.3% from the measured one (91 crystals) and the entropy at 298 K 1.2% (62), with nine in ten within about 6 and 4%, but one soft polar mode was 30% too low."}, "notes": ["The force constants are from frozen waves at 4 distinct wavevectors, on a superlattice that is at least 11 Å across.", "The LO–TO splitting is from Born charges and ε∞ found by perturbation theory with r²SCAN.", "The sums over the modes are given whether or not the crystal survives to each temperature, and leave out anharmonicity and thermal expansion.", "An instability between the calculated wavevectors could be missed, as could a weak one to a uniform strain.", "The Debye temperature is that of a Debye spectrum with the same mean frequency, and can lie far from the usual one, which rests on the sound waves.", "The dispersion's lines are in the reciprocal axes of the conventional cell, and run from Γ up to the wave that doubles the primitive cell. A point with * is interpolated, which is least sure for the lowest branches, and can make a real mode imaginary. At ζ = 0 the longitudinal modes have their shift for that direction. Only the lowest and the highest modes are listed, and … stands for the rest.", "The remaining notes are on the crystal's structure and ground state.", "The gap of a halide in r²SCAN is typically 25 to 35% too narrow, by our tests."], "caution": "Some of these results are doubtful; see the notes after them.", "structure": {"cell": {"a": 9.113, "c": 5.895}, "sites": [["La", "2c", "1/3", "2/3", 0.25], ["B", "6h", 0.3846, 0.0935, 0.25], ["F", "6h", 0.0243, 0.4698, 0.25], ["F", "6h", 0.2161, 0.0152, 0.25], ["F", "12i", 0.1996, 0.7421, 0.5563]], "relaxed_in": "r²SCAN", "starting_structure": "a guess, made by putting other elements into another crystal's structure, and relaxing or resizing it with learned potentials"}, "values": {"has_imaginary_modes": null, "highest_frequency_cm-1": 1331, "optical_frequencies_at_gamma_cm-1": [57, 59, 59, 62, 64, 64, 66, 66, 80, 80, 82, 88, 88, 106, 108, 108, 120, 123, 125, 125, 132, 134, 134, 144, 145, 149, 149, 149, 149, 152, 152, 174, 175, 178, 180, 180, 181, 195, 195, 339, 339, 342, 350, 350, 352, 354, 356, 356, 356, 356, 358, 504, 504, 506, 506, 511, 513, 523, 523, 523, 523, 523, 526, 527, 527, 527, 532, 532, 546, 764, 764, 764, 766, 766, 784, 891, 902, 902, 914, 914, 914, 914, 917, 937, 937, 954, 999, 1258, 1258, 1266, 1266, 1284, 1328], "frequencies_at_zone_boundary_cm-1": {"M": [17, 37, 40, 48, 50, 51, 55, 69, 73, 73, 75, 75, 80, 83, 86, 90, 100, 102, 109, 116, 118, 124, 130, 130, 132, 133, 138, 139, 146, 148, 148, 156, 156, 158, 175, 176, 176, 177, 183, 202, 205, 221, 339, 340, 341, 349, 352, 354, 354, 355, 355, 355, 357, 357, 503, 504, 506, 508, 512, 513, 522, 522, 523, 523, 524, 525, 526, 527, 528, 532, 537, 542, 763, 764, 767, 767, 776, 776, 895, 900, 900, 905, 915, 916, 931, 934, 937, 943, 994, 1004, 1254, 1264, 1267, 1286, 1306, 1331], "L": [42, 42, 50, 50, 64, 64, 68, 68, 72, 72, 85, 85, 88, 88, 103, 103, 110, 110, 116, 116, 120, 120, 123, 123, 130, 130, 133, 133, 141, 141, 144, 144, 146, 146, 178, 178, 183, 183, 187, 187, 204, 204, 346, 346, 347, 347, 348, 348, 353, 353, 354, 354, 356, 356, 503, 503, 504, 504, 513, 513, 524, 524, 525, 525, 526, 526, 528, 528, 529, 529, 542, 542, 765, 765, 766, 766, 768, 768, 890, 890, 896, 896, 907, 907, 927, 927, 942, 942, 1069, 1069, 1259, 1259, 1271, 1271, 1288, 1288], "A": [51, 51, 51, 51, 60, 60, 70, 70, 70, 70, 88, 88, 88, 88, 100, 100, 116, 116, 116, 116, 120, 120, 125, 125, 128, 128, 128, 128, 139, 139, 143, 143, 143, 143, 173, 173, 189, 189, 189, 189, 205, 205, 346, 346, 346, 346, 348, 348, 355, 355, 355, 355, 356, 356, 504, 504, 504, 504, 512, 512, 524, 524, 524, 524, 528, 528, 528, 528, 529, 529, 540, 540, 765, 765, 765, 765, 769, 769, 892, 892, 892, 892, 902, 902, 945, 945, 945, 945, 1066, 1066, 1260, 1260, 1260, 1260, 1293, 1293]}, "dispersion_cm-1": {"(ζ, 0, 0)": {"ζ = 0": [0, 0, 0, 57, 59, 59, 62, 64, 64, 66, 66, 80, 82, 84, 88, 88, 106, 108, 108, 120, 123, 125, 125, "…", 1258, 1258, 1266, 1284, 1312, 1328], "ζ = 1/4*": [12, 24, 25, 53, 53, 54, 59, 68, 69, 69, 71, 78, 81, 83, 87, 88, "…", 1261, 1266, 1285, 1310, 1330], "ζ = 1/2": [17, 37, 40, 48, 50, 51, 55, 69, 73, 73, 75, 75, 80, 83, 86, "…", 1264, 1267, 1286, 1306, 1331]}, "(ζ, ζ, 0)": {"ζ = 0": [0, 0, 0, 57, 59, 59, 62, 64, 64, 66, 66, 80, 82, 84, 88, 88, 106, 108, 108, 120, 123, 125, 125, "…", 1258, 1258, 1266, 1284, 1312, 1328], "ζ = 1/3*": [26, 42, 42, 43, 47, 47, 64, 64, 70, 75, 75, 79, 80, 83, 83, 91, 98, 107, 107, 115, 115, 126, "…", 997, 997, 1258, 1258, 1265, 1298, 1298, 1331], "ζ = 1/2": [17, 37, 40, 48, 50, 51, 55, 69, 73, 73, 75, 75, 80, 83, 86, "…", 1264, 1267, 1286, 1306, 1331]}, "(0, 0, ζ)": {"ζ = 0": [0, 0, 0, 57, 59, 59, 62, 64, 64, 66, 66, 80, 80, 82, 88, 88, 106, 108, 108, 120, 125, 125, 126, 132, "…", 1080, 1258, 1258, 1266, 1266, 1284, 1328], "ζ = 1/4*": [32, 32, 52, 52, 52, 64, 66, 66, 72, 72, 75, 79, 79, 83, 95, 95, 111, 111, 112, 121, 121, 121, 125, "…", 1081, 1258, 1258, 1264, 1264, 1283, 1315], "ζ = 1/2": [51, 51, 51, 51, 60, 60, 70, 70, 70, 70, 88, 88, 88, 88, 100, 100, 116, 116, 116, 116, 120, 120, 125, 125, 128, 128, 128, 128, 139, 139, 143, 143, 143, 143, 173, 173, 189, 189, 189, 189, 205, 205, 346, 346, 346, 346, "…", 902, 902, 945, 945, 945, 945, 1066, 1066, 1260, 1260, 1260, 1260, 1293, 1293]}}, "density_of_states": {"bin_width_cm-1": 100, "percent_of_modes": [16, 26, 2, 12, 0, 19, 0, 6, 3, 7, 2, 0, 5, 1]}, "mean_frequency_cm-1": 438, "mean_frequency_by_element_cm-1": {"La": 138, "B": 895, "F": 349}, "debye_temperature_of_the_mean_frequency_K": 840, "widest_gap_cm-1": 217, "branch_groups": [{"branches": 34, "range_cm-1": [0, 158], "kinetic_energy_percent": {"F": 86}}, {"branches": 8, "range_cm-1": [171, 237], "kinetic_energy_percent": {"F": 62, "La": 34}}, {"branches": 12, "range_cm-1": [339, 358], "kinetic_energy_percent": {"F": 100}}, {"branches": 6, "range_cm-1": [503, 513], "kinetic_energy_percent": {"F": 90}}, {"branches": 12, "range_cm-1": [522, 546], "kinetic_energy_percent": {"F": 94}}, {"branches": 6, "range_cm-1": [763, 784], "kinetic_energy_percent": {"F": 97}}, {"branches": 10, "range_cm-1": [885, 954], "kinetic_energy_percent": {"B": 84, "F": 16}}, {"branches": 2, "range_cm-1": [994, 1081], "kinetic_energy_percent": {"B": 79, "F": 21}}, {"branches": 6, "range_cm-1": [1254, 1331], "kinetic_energy_percent": {"B": 74, "F": 26}}], "zero_point_energy_meV_per_atom": 81.4, "vibrational_free_energy_meV_per_atom": {"50 K": 81, "100 K": 78, "200 K": 66, "298 K": 46, "600 K": -46, "1000 K": -221}, "vibrational_entropy_J_per_K_mol_atoms": {"50 K": 2.9, "100 K": 7.8, "200 K": 15.8, "298 K": 22.0, "600 K": 35.9, "1000 K": 47.6}, "isochoric_heat_capacity_J_per_K_mol_atoms": {"50 K": 5.0, "100 K": 9.2, "200 K": 14.1, "298 K": 17.3, "600 K": 21.9, "1000 K": 23.7}, "isochoric_specific_heat_at_298_K_J_per_g_K": 0.692, "mean_on_site_force_constant_N_per_m": {"La": 220, "B": 585, "F": 221}, "rms_displacement_along_one_axis_at_298_K_Å": null, "rms_displacement_along_one_axis_at_0_K_Å": null, "rms_displacement_by_axis_at_298_K_Å": null}, "ground_state": {"method": "r²SCAN", "program": "dft", "energy_above_hull_meV_per_atom": 0, "magnetic_order": "none"}, "notes_on_the_results": {"notes": ["The optical frequencies at Γ are without the shift of the longitudinal modes, which takes none above the highest.", "The zone's boundary is listed only where a wave doubles the cell. The softest mode there has 58% of its kinetic energy on F and 35% on La, and moves the atoms mostly perpendicular to c.", "A mode at Γ or on the zone's boundary is too soft, beside the calculation's noise, to be sure of its frequency or that it's real, so the displacements are unsettled and may be far off, and the sums at 50 to 200 K are less sure than the rest."]}, "run_times": {"this_property": ["r²SCAN single point (32 atoms, 48 k-points): 24 s on 4 vCPUs (AMD EPYC).", "r²SCAN single point, 81 runs: from 8 s (32 atoms, 48 k-points) to 43 s (64 atoms, 24 k-points) on 16 vCPUs (AMD EPYC), summing to 37 min.", "r²SCAN DFPT permittivity and Born charges with their ground state (32 atoms, 36 k-points, further k-points of its own for the field's response): 19 s on 16 vCPUs (AMD EPYC).", "phonopy, phonon spectrum and thermal properties from given force constants (32 atoms): 9 s on 4 vCPUs (AMD EPYC).", "phonopy, phonon density of states from given force constants (32 atoms): 4 s on 4 vCPUs (AMD EPYC).", "phonopy, phonon dispersion from given force constants (32 atoms): 2 s on 4 vCPUs (AMD EPYC).", "Together these used 9.9 vCPU-hours."]}}